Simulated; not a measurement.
{"material": "amorphous Si₅₅Mg₂₅Ta₁₁Ti₉ oxide", "family": "silicate, aluminate and oxynitride glasses", "design": {"Al": 0, "Mg": 25, "Sr": 0, "La": 0, "Y": 0, "Sc": 0, "Ta": 11, "Ti": 9, "nitrogen": 0}, "nominal_atomic_percent": {"Si": 19.61, "Mg": 8.91, "Ta": 3.92, "Ti": 3.21, "O": 64.35}, "method": "One small cell of this glass, which a learned potential quenched from the melt. r²SCAN in the DFT code relaxed the atoms without spin, in a cell whose volume the potential had set, and HSE06 was run on the result. A gap lies between a cell's highest filled and lowest empty levels at Γ, so tail and defect states count. The formation energy is from the elements' crystals and O₂ and N₂ molecules, with no correction. The quench is many orders of magnitude faster than any real melt's, and the glass has no hydrogen or pores, so a deposited film may be denser or lighter. This composition may crystallise or unmix when it is really melted.", "check_against_measurements": "None of these values has been checked against measurements.", "atoms_in_the_cell": {"Mg": 7, "O": 50, "Si": 16, "Ta": 2, "Ti": 3}, "shows_crystalline_order": false, "formation_energy_ev_per_atom": -2.955, "r2scan_gap_ev": 3.577, "hse06_gap_ev": 4.915, "relaxation": {"converged": true, "steps": 19, "energy_change_ev": -0.269, "largest_force_left_ev_per_angstrom": 0.011}, "structure_from_the_learned_potential": {"cubic_cell_side_angstrom": 10.288, "positions_angstrom": {"Mg": [[1.753, 9.283, 9.534], [1.583, 7.324, 1.341], [2.376, 1.528, 7.219], [1.121, 1.636, 9.97], [3.893, 1.909, 3.865], [6.957, 2.149, 0.947], [7.2, 1.971, 3.959]], "O": [[3.596, 7.646, 3.336], [3.074, 3.743, 3.381], [5.313, 1.109, 0.547], [2.958, 0.882, 9.761], [6.981, 1.748, 7.306], [3.135, 1.779, 1.945], [8.735, 3.617, 8.145], [5.726, 3.92, 6.782], [9.312, 5.667, 0.041], [0.947, 2.505, 8.252], [7.128, 7.098, 0.733], [7.634, 9.211, 2.258], [9.359, 7.13, 2.14], [0.157, 3.928, 6.196], [7.682, 9.397, 10.005], [4.345, 1.876, 7.653], [2.841, 8.888, 5.412], [0.427, 1.054, 3.019], [3.501, 3.579, 10.248], [1.995, 9.87, 7.657], [9.221, 9.865, 7.962], [5.459, 8.578, 5.06], [9.115, 7.179, 8.216], [8.518, 2.21, 2.11], [5.479, 1.833, 5.118], [0.084, 10.276, 10.21], [7.733, 4.927, 2.0], [6.043, 2.913, 2.558], [8.353, 1.523, 9.595], [7.644, 7.368, 4.068], [6.829, 4.46, 4.44], [1.883, 5.657, 4.64], [5.276, 8.962, 1.022], [0.984, 7.416, 9.768], [4.424, 5.421, 5.097], [5.18, 5.433, 2.524], [9.793, 9.05, 3.815], [2.551, 9.028, 1.065], [2.368, 5.556, 1.809], [0.322, 8.203, 6.403], [8.634, 1.019, 4.727], [0.132, 3.58, 3.469], [7.862, 8.562, 6.323], [0.826, 0.276, 5.468], [6.35, 3.055, 9.501], [0.601, 5.151, 8.399], [0.764, 2.88, 1.123], [4.093, 10.194, 3.373], [2.496, 2.471, 5.474], [6.515, 6.393, 6.225]], "Si": [[6.419, 4.458, 2.832], [9.199, 8.434, 7.203], [8.936, 10.278, 9.495], [6.835, 8.691, 0.91], [0.032, 3.756, 7.803], [9.98, 0.322, 4.295], [7.588, 2.569, 8.571], [10.19, 6.39, 9.158], [5.871, 5.043, 5.657], [10.065, 2.405, 2.383], [6.817, 7.764, 5.416], [8.358, 6.17, 1.213], [8.617, 8.239, 3.114], [1.516, 9.303, 6.236], [4.032, 8.879, 4.317], [5.582, 2.292, 6.647]], "Ta": [[3.493, 5.769, 3.428], [1.412, 3.863, 4.812]], "Ti": [[2.572, 3.494, 1.515], [3.869, 10.24, 1.368], [4.402, 2.093, 9.613]]}}, "structure_relaxed_by_dft": {"cubic_cell_side_angstrom": 10.288, "positions_angstrom": {"Mg": [[1.69, 9.429, 9.521], [2.18, 7.3, 1.116], [2.296, 1.574, 7.338], [0.778, 1.818, 9.817], [3.721, 1.84, 4.023], [6.954, 2.071, 0.865], [7.172, 1.966, 4.036]], "O": [[3.525, 7.592, 3.262], [3.003, 3.676, 3.399], [5.192, 0.99, 0.396], [2.674, 1.291, 9.509], [7.0, 1.765, 7.242], [3.257, 1.688, 1.984], [8.584, 3.809, 8.071], [5.709, 3.893, 6.765], [9.417, 5.671, 0.117], [0.733, 2.626, 8.094], [7.279, 7.176, 0.734], [7.905, 9.227, 2.282], [9.37, 6.99, 2.309], [10.271, 4.125, 6.098], [7.589, 9.627, 10.083], [4.333, 1.855, 7.603], [2.747, 8.692, 5.457], [0.48, 1.024, 3.025], [3.708, 3.63, 0.103], [1.982, 9.877, 7.648], [9.178, 9.885, 7.969], [5.368, 8.427, 5.106], [9.081, 7.274, 8.391], [8.595, 2.11, 1.929], [5.427, 1.82, 5.099], [0.045, 0.042, 10.206], [7.706, 4.881, 1.939], [6.137, 2.802, 2.508], [8.5, 1.655, 9.455], [7.608, 7.425, 4.112], [6.817, 4.351, 4.4], [1.9, 5.636, 4.623], [5.458, 8.983, 1.396], [1.076, 7.456, 9.796], [4.479, 5.433, 5.051], [5.156, 5.298, 2.508], [9.877, 8.986, 3.932], [2.796, 9.152, 0.85], [2.486, 5.487, 1.743], [0.251, 8.193, 6.482], [8.666, 1.01, 4.666], [0.074, 3.548, 3.423], [7.777, 8.551, 6.407], [0.852, 0.258, 5.471], [6.335, 2.986, 9.473], [0.543, 5.256, 8.345], [0.839, 2.854, 1.132], [3.999, 10.125, 3.544], [2.378, 2.538, 5.548], [6.586, 6.308, 6.233]], "Si": [[6.427, 4.36, 2.782], [9.132, 8.436, 7.27], [8.904, 0.065, 9.479], [6.989, 8.745, 1.025], [10.167, 3.924, 7.699], [10.015, 0.297, 4.287], [7.562, 2.632, 8.5], [10.223, 6.462, 9.23], [5.906, 4.989, 5.624], [10.094, 2.342, 2.338], [6.783, 7.714, 5.468], [8.42, 6.153, 1.268], [8.717, 8.176, 3.207], [1.463, 9.264, 6.266], [3.94, 8.73, 4.373], [5.568, 2.268, 6.63]], "Ta": [[3.479, 5.673, 3.418], [1.301, 3.883, 4.801]], "Ti": [[2.65, 3.374, 1.52], [4.046, 10.218, 1.546], [4.299, 2.104, 9.549]]}}, "run_times": ["a learned potential's quench at 7 K/ps in LAMMPS, 4 melts to a run, 4 runs (399 to 401 atoms): 4,118 to 4,153 s each on 4 vCPUs (AMD EPYC).", "a learned potential's quench of 6 small cells in LAMMPS (82 atoms): 188 s on 4 vCPUs (AMD EPYC).", "r²SCAN relaxation, 6 runs (78 to 82 atoms): 40 to 321 s each on 16 vCPUs (AMD EPYC, Intel Xeon).", "r²SCAN single point, 6 runs (78 to 82 atoms): 5 to 63 s each on 16 vCPUs (AMD EPYC, Intel Xeon).", "HSE06 single point, 6 runs (78 to 82 atoms): 12 to 20 s each on 16 vCPUs (AMD EPYC)."]}